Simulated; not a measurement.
{"formula": "Ra2GdPaO6", "space_group": "Fm-3m", "property": "magnetic ground state among collinear orders", "method": {"name": "r²SCAN", "program": "dft", "known_error": "On compounds whose moments are Gd's in our tests, it told rightly whether a magnet has a net moment or is an antiferromagnet in 74 of 88, and gave a net moment to 14 of the 68 antiferromagnets."}, "notes": ["The moments are spins alone, and a site's is that within a sphere whose radius is about 0.4 of its atom's shortest bond.", "The values with spin–orbit coupling rest on a further run, with no atom moved and the spins started along c. All the others leave it out.", "Nearly all the compounds of Ra from which the hull is built are copies of like elements' compounds, so a missing competing phase is likelier than usual.", "Few compounds of Pa have been made, so a missing competing phase is likelier than usual.", "The gap in r²SCAN is typically 20 to 30% too narrow, by our tests.", "With spin–orbit coupling a gap in r²SCAN is usually too narrow, so it needn't be nearer the real one than the gap without."], "caution": "Some of these results are doubtful; see the notes after them.", "values": {"magnetic_order": "ferromagnetic", "kind_of_order_is_decided_in_this_method": false, "net_moment_μB_per_formula_unit": 7.0, "magnetisation_T": 0.46, "site_moments_μB": {"Gd": 6.84}, "with_spin_orbit": {"sizes_of_spin_moments_μB": {"Gd": 6.81}, "net_spin_moment_μB_per_formula_unit": 6.97}, "without_it_on_the_same_k_points": {"sizes_of_spin_moments_μB": {"Gd": 6.84}, "net_spin_moment_μB_per_formula_unit": 7.0}, "list_of_orders": [{"order": "spins opposed in 2/3 of the Gd–Gd pairs at 6.31 Å", "energy_meV_per_magnetic_atom": -0.4}, {"order": "spins opposed in half of the Gd–Gd pairs at 6.31 Å", "energy_meV_per_magnetic_atom": -0.2}, {"order": "parallel spins", "energy_meV_per_magnetic_atom": 0}]}, "structure": {"cell": {"a": 8.924}, "sites": [["Ra", "8c", 0.25, 0.25, 0.25], ["Gd", "4a", 0, 0, 0], ["Pa", "4b", 0.5, 0.5, 0.5], ["O", "24e", 0.2561, 0, 0]], "relaxed_in": "r²SCAN", "starting_structure": "a guess, made by putting other elements into another crystal's structure, with its cell estimated from like compounds, by learned potentials and a fit to DFT's volumes"}, "ground_state": {"method": "r²SCAN", "program": "dft", "energy_above_hull_meV_per_atom": 0}, "notes_on_the_results": {"notes": ["By their coarse meshes of k-points, the list's energies can be several meV off.", "The lowest orders that were compared lie within 1 meV per magnetic atom of each other, so in this method the crystal would order only below about 10 K, if at all, unless other pairs of spins couple more strongly.", "The magnetic order is undecided, since the lowest states are too close to rank with confidence. One of them has opposed spins and no net moment, and the values are for another.", "No state is clearly lower than this one, of those found from three collinear starts. The list's distances and energies, per Gd, are from rougher runs with fewer k-points, on the structure relaxed from parallel spins. With the full k-points, and relaxed only where that promised a gain, the best other state lies 0.2 meV per Gd lower. That is so slight that parallel spins are shown by convention. In the rougher runs, an opposed order at −0.2 meV per Gd has a gap in r²SCAN that is 0.14 eV wider than parallel spins'."]}}